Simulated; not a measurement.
{"material": "C2/c Y₂GeO₅(20-1) on F-43m GaP(110)", "family": "junctions of semiconductors and insulators", "design": {"substrate": "GaP", "film": "Y2GeO5", "fit": 1}, "method": "One abrupt interface between two stoichiometric slabs in vacuum, at 0 K, with the film strained to the substrate. Indices are on the axes of each space group's standard setting. Each crystal was relaxed beforehand in r²SCAN+rVV10 in VASP. The learned potential PET-MAD ranked its faces and endings, and with D3 chose the arrangement, and but for magnetic metals and some other magnets set the film's thinning and inner displacements and each slab's far face, which DFT holds as they are. r²SCAN+rVV10 in our DFT code (PAW, 480 eV, dipole correction) relaxed up to 6 Å on each side of the interface, and the same atoms of each slab alone, for up to three pairs of endings. The values are those of the pair with the highest work of separation less the cost of its two cuts, which is the potential's less what the bare slabs gain in DFT. Band edges are those of the unstrained bulk crystals in HSE06, plus any spin–orbit shift from r²SCAN in VASP, lined up by the atoms' potentials in each slab's middle, and followed to the interface along any field there.", "check_against_measurements": {"summary": "The valence offsets were compared with published measurements on 103 pairs, whatever face was measured, and the conduction offsets on 40, many of them derived from measured gaps. They were 0.91 and 0.93 eV off (root mean square). Half of the valence offsets were within 0.38 eV, but 19 missed by over 1 eV, and the worst by 3.9 eV. Sorted afterwards, those with a face that is said to be made neutral by a partly filled plane, or with a warning of a field, did no better than predicting no change, and those with a gap of over 6 eV were about 1.2 eV off. The work and the dipole are unchecked. About a fifth of the library was added after this comparison: most of its magnets, ordered alloys and semimetals, every crystal of over 24 atoms, and those with Pr, Nd or a noble gas.", "properties": {"valence offset": {"bar": "missed, with a mean error in a change of 0.92 eV, against a bar of 0.35 and 1.76 for predicting no change", "least_change_taken_as_resolved": "0.95 eV"}, "conduction offset": {"bar": "missed, with a mean error in a change of 0.70 eV, against a bar of 0.35 and 1.42 for predicting no change", "least_change_taken_as_resolved": "0.95 eV"}}}, "known_limit": "Our DFT code often warns that a k-mesh, which is shifted off Γ, lacks the crystal's symmetry. For 107 bulk crystals with that warning, the HSE06 gaps were within 0.1 eV of VASP's. Its effect on the slabs is untested.", "warnings": ["Only those faces of Y₂GeO₅ that have small cells were tried, so it may have one of lower energy.", "Nothing tests how far the two crystals would react in time, or whether this interface could be grown. Other faces, endings or oxygen contents can give very different values."], "caution": "Some of these results are doubtful; see the notes after them.", "substrate": {"formula": "GaP", "space_group": "F-43m", "lattice_lengths_A": [5.434, 5.434, 5.434], "face": "(110)", "cells_in_the_ending": 1, "outer_planes_before_relaxing": "GaP, GaP at 1.9 Å", "on_the_relaxed_bare_face": "each element's outermost atom lies at a depth of 0.0 Å for P and 0.6 Å for Ga", "hse06_gap_eV": 2.21, "r2scan_rvv10_gap_without_spin_orbit_coupling_eV": 1.79, "spin_orbit_coupling_included": true, "bare_ionisation_energy_eV": 5.75, "bare_electron_affinity_eV": 3.54}, "film": {"formula": "Y2GeO5", "space_group": "C2/c", "lattice_lengths_A": [14.874, 6.804, 10.409], "face": "(20-1)", "cells_in_the_ending": 1, "outer_planes_before_relaxing": "O, YO at 1.2 Å, YGeO at 1.5 Å, O₂ at 1.8 Å", "on_the_relaxed_bare_face": "each element's outermost atom lies at a depth of 0.0 Å for O, 1.0 Å for Y and 1.1 Å for Ge", "note": "The lattice lengths are the unstrained crystal's, and the bare levels the strained film's.", "hse06_gap_eV": 5.86, "r2scan_rvv10_gap_without_spin_orbit_coupling_eV": 4.73, "spin_orbit_coupling_included": true, "bare_ionisation_energy_eV": 7.51, "bare_electron_affinity_eV": 1.65}, "fit": "2 cells of Y₂GeO₅(20-1) on 6 of GaP(110), with [010] along [1-1-2], in 125.3 Å² and 280 atoms; the film is strained by +4.1% and −2.2% in the plane and −0.4% along its normal", "values": {"valence_offset_eV": -2.46, "conduction_offset_eV": 1.19, "work_of_separation_J_per_m2": 0.91, "shortest_distance_across_A": 1.83, "interface_dipole_eV": -0.7, "alignment": "straddling (type I), with the lower conduction edge in GaP and the higher valence edge in GaP"}, "standard_errors": {}, "definitions": {"valence_offset_eV": "The film's valence edge less the substrate's.", "conduction_offset_eV": "The film's conduction edge less the substrate's.", "work_of_separation_J_per_m2": "The energy to part the interface into two relaxed slabs, with the film still strained.", "shortest_distance_across_A": "The shortest distance between an atom of the substrate and one of the film.", "interface_dipole_eV": "How far joining raises the film's levels against the substrate's, from where a common vacuum level puts them."}, "search": ["the learned potential PET-MAD, with D3's dispersion, relaxed 32 placings, and has a work of separation of 0.91 J/m² for this one", "GaP ends, before relaxing and in one cell of its face, in GaP, GaP at 1.9 Å", "Y₂GeO₅ ends, before relaxing and in one cell of its face, in O, YO at 1.2 Å, YGeO at 1.5 Å, O₂ at 1.8 Å"], "other_endings": [], "bonding": "shortest distance across 1.83 Å (O–Ga, the film's atom first); contacts within 1.17 times their covalent radii and 0.7 Å of both atoms' shortest: O–Ga 2.4 per nm² at 1.83–1.89 Å, Ge–P 0.8 per nm² at 2.42 Å, Y–P 3.2 per nm² at 2.85–3.44 Å, Y–Ga 1.6 per nm² at 3.30–3.42 Å", "structure": {"cell_A": [[3.843, 5.434, 0.0], [-15.371, 10.869, 0.0], [0.0, 0.0, 50.4]], "symbols": "Ga P Ga P Ga P Ga P Ga P Ga P Ga P Ga P Ga P Ga P Ga P Ga P Ga P Ga P Ga P Ga P Ga P Ga P Ga P Ga P Ga P Ga P Ga P Ga P Ga P Ga P Ga P Ga P Ga P Ga P Ga P Ga P Ga P Ga P Ga P Ga P Ga P Ga P Ga P Ga P Ga P Ga P Ga P Ga P Ga P Ga P Ga P Ga P Ga P Ga P Ga P Ga P Ga P Ga P Ga P Ga P Ga P Ga P Ga P Ga P O O Y O Y Ge O O O O Ge Y O Y O O O O Y O Y Ge O O O O Ge Y O Y O O O O Y O Y Ge O O O O Ge Y O Y O O O O Y O Y Ge O O O O Ge Y O Y O O O O Y O Y Ge O O O O Ge Y O Y O O O O Y O Y Ge O O O O Ge Y O Y O O O O Y O Y Ge O O O O Ge Y O Y O O O O Y O Y Ge O O O O Ge Y O Y O O O O Y O Y Ge O O O O Ge Y O Y O O O O Y O Y Ge O O O O Ge Y O Y O O", "substrate_atoms": 120, "positions_from_the_learned_potential_A": [[-9.61, 13.21, 7.43], [-11.53, 12.07, 6.83], [-11.53, 10.87, 8.88], [-13.45, 9.51, 8.96], [-9.61, 13.57, 10.89], [-11.53, 12.2, 10.85], [-11.53, 10.87, 12.79], [-13.45, 9.51, 12.79], [-9.61, 13.59, 14.71], [-11.53, 12.23, 14.71], [-11.53, 10.87, 16.63], [-9.61, 14.94, 16.63], [-9.61, 13.59, 18.55], [-11.53, 12.23, 18.55], [-11.55, 10.87, 20.5], [-9.62, 14.91, 20.54], [-9.68, 13.53, 22.5], [-11.57, 12.17, 22.45], [-11.52, 10.83, 24.4], [-9.57, 14.79, 24.55], [-5.77, 7.77, 7.43], [-7.69, 6.64, 6.83], [-7.69, 5.44, 8.88], [-5.77, 9.51, 8.96], [-5.76, 8.14, 10.89], [-7.69, 6.77, 10.85], [-7.69, 5.43, 12.79], [-5.76, 9.51, 12.79], [-5.76, 8.15, 14.71], [-7.69, 6.79, 14.71], [-7.69, 5.43, 16.63], [-5.76, 9.51, 16.63], [-5.76, 8.15, 18.55], [-7.69, 6.79, 18.55], [-3.83, 10.85, 20.41], [-5.77, 9.53, 20.4], [-5.74, 8.14, 22.28], [-7.71, 6.86, 22.28], [-3.89, 10.53, 23.72], [-5.79, 9.38, 24.27], [-9.61, 7.77, 7.43], [-7.69, 12.07, 6.83], [-7.69, 10.87, 8.88], [-9.61, 9.51, 8.96], [-9.61, 8.14, 10.89], [-7.69, 12.2, 10.85], [-7.69, 10.87, 12.79], [-9.61, 9.51, 12.79], [-9.61, 8.15, 14.71], [-7.69, 12.23, 14.71], [-7.69, 10.87, 16.63], [-9.61, 9.51, 16.63], [-9.61, 8.15, 18.55], [-7.69, 12.23, 18.55], [-7.69, 10.88, 20.43], [-9.61, 9.53, 20.46], [-9.61, 8.26, 22.45], [-7.68, 12.33, 22.32], [-7.68, 10.53, 23.71], [-9.54, 9.45, 24.48], [-1.93, 7.77, 7.43], [-3.85, 6.64, 6.83], [-3.84, 5.44, 8.88], [-5.77, 4.08, 8.96], [-1.92, 8.14, 10.89], [-3.84, 6.77, 10.85], [-3.84, 5.43, 12.79], [-1.92, 9.51, 12.79], [-1.92, 8.15, 14.71], [-3.84, 6.79, 14.71], [-3.84, 5.43, 16.63], [-1.92, 9.51, 16.63], [-1.92, 8.15, 18.55], [-3.84, 6.79, 18.55], [-3.82, 5.4, 20.45], [-1.92, 9.48, 20.52], [-1.97, 8.15, 22.52], [-3.85, 6.77, 22.33], [-3.83, 5.29, 24.13], [-1.99, 9.48, 24.54], [-13.46, 13.21, 7.43], [-0.01, 1.2, 6.83], [-0.0, 0.0, 8.88], [1.92, 4.08, 8.96], [-13.45, 13.57, 10.89], [-0.0, 1.34, 10.85], [0.0, 0.0, 12.79], [1.92, 4.08, 12.79], [1.92, 2.72, 14.71], [0.0, 1.36, 14.71], [0.0, 0.0, 16.63], [1.92, 4.08, 16.63], [1.92, 2.72, 18.55], [0.0, 1.36, 18.55], [-15.35, 10.88, 20.53], [1.93, 4.09, 20.47], [-13.41, 13.63, 22.42], [0.09, 1.31, 22.51], [-15.31, 10.89, 24.58], [1.96, 4.11, 24.35], [-1.93, 2.34, 7.43], [-0.01, 6.64, 6.83], [-0.0, 5.44, 8.88], [-1.92, 4.08, 8.96], [-1.92, 2.7, 10.89], [-0.0, 6.77, 10.85], [0.0, 5.43, 12.79], [-1.92, 4.08, 12.79], [-1.92, 2.72, 14.71], [0.0, 6.79, 14.71], [0.0, 5.43, 16.63], [-1.92, 4.08, 16.63], [-1.92, 2.72, 18.55], [-0.0, 6.79, 18.55], [-0.02, 5.42, 20.46], [-1.91, 4.01, 20.49], [-1.88, 2.6, 22.41], [-0.05, 6.78, 22.41], [-0.08, 5.05, 23.95], [-1.98, 3.83, 24.36], [-12.74, 10.77, 43.57], [-0.37, 2.74, 42.88], [1.76, 6.86, 42.52], [3.62, 5.49, 42.57], [-13.9, 12.28, 42.37], [-11.96, 9.74, 42.45], [-11.97, 13.5, 42.01], [-10.16, 9.81, 42.54], [1.44, 4.93, 41.44], [-12.25, 10.72, 40.95], [-12.28, 15.13, 41.44], [-10.27, 12.03, 41.4], [-8.52, 13.51, 41.97], [-0.66, 4.22, 41.33], [-8.2, 10.97, 40.93], [0.84, 2.49, 40.44], [-11.45, 15.35, 39.92], [-10.03, 12.55, 39.36], [-13.14, 9.39, 39.18], [-7.1, 12.87, 39.1], [-8.28, 11.0, 38.72], [1.04, 2.12, 38.77], [1.04, 6.08, 38.48], [-13.41, 11.54, 38.38], [-11.15, 9.97, 38.16], [-0.55, 1.9, 38.1], [-10.19, 8.51, 37.91], [3.03, 5.1, 37.9], [1.84, 3.24, 37.67], [-11.37, 12.23, 37.57], [-10.6, 14.45, 37.38], [-9.27, 11.48, 36.79], [-0.42, 5.19, 36.29], [2.86, 4.94, 35.7], [1.01, 3.48, 35.51], [-11.89, 12.93, 35.42], [-10.51, 14.65, 35.19], [-8.64, 11.51, 35.17], [-12.33, 10.22, 35.01], [-1.2, 2.87, 34.96], [-14.29, 12.29, 34.5], [-8.92, 13.09, 34.46], [-12.62, 11.8, 34.29], [-10.75, 8.66, 34.28], [-9.37, 10.38, 34.05], [-1.13, 0.81, 33.95], [0.85, 4.78, 33.76], [-11.23, 15.4, 33.17], [-11.98, 11.83, 32.68], [-10.66, 8.86, 32.09], [-9.89, 11.08, 31.89], [1.88, 6.47, 31.79], [0.69, 4.61, 31.56], [-11.07, 14.79, 31.55], [0.43, 2.38, 31.37], [-10.06, 13.37, 31.31], [-7.96, 11.74, 30.94], [-12.66, 14.54, 30.85], [-1.16, 2.12, 30.65], [-12.93, 12.3, 30.66], [-14.11, 10.42, 30.41], [-11.94, 8.63, 30.3], [-11.2, 10.83, 30.08], [-0.25, 5.14, 29.59], [-1.05, 1.54, 29.01], [-13.25, 12.12, 28.46], [-15.01, 10.65, 28.3], [-12.47, 9.29, 27.96], [-11.12, 11.12, 27.83], [0.39, 5.06, 27.97], [-9.1, 12.1, 27.05], [2.09, 4.68, 27.78], [-11.14, 13.97, 27.43], [-9.51, 9.53, 27.58], [-9.51, 13.77, 26.74], [-1.76, 2.25, 26.96], [-0.16, 3.64, 27.13], [-13.37, 13.43, 26.75], [0.11, 0.98, 26.22], [-11.96, 11.81, 25.89], [-3.14, 8.05, 43.57], [-6.13, 10.89, 42.88], [-7.85, 9.58, 42.52], [-5.98, 8.21, 42.57], [-4.3, 9.57, 42.37], [-2.36, 7.02, 42.45], [-6.21, 5.35, 42.01], [-0.56, 7.09, 42.54], [-8.17, 7.65, 41.44], [-2.64, 8.01, 40.95], [-6.51, 6.98, 41.44], [-4.51, 3.88, 41.4], [-2.76, 5.36, 41.97], [-6.42, 12.37, 41.33], [-2.44, 2.82, 40.93], [-4.92, 10.64, 40.44], [-5.69, 7.2, 39.92], [-4.27, 4.4, 39.36], [-3.54, 6.67, 39.18], [-1.34, 4.72, 39.1], [-2.52, 2.85, 38.72], [-4.72, 10.27, 38.77], [-8.57, 8.8, 38.48], [-3.8, 8.83, 38.38], [-1.54, 7.25, 38.16], [-6.32, 10.05, 38.1], [-0.58, 5.79, 37.91], [-6.58, 7.82, 37.9], [-7.77, 5.96, 37.67], [-5.6, 4.07, 37.57], [-4.84, 6.3, 37.38], [-3.51, 3.33, 36.79], [-10.02, 7.91, 36.29], [-6.74, 7.66, 35.7], [-8.6, 6.19, 35.51], [-6.12, 4.78, 35.42], [-4.74, 6.5, 35.19], [-2.88, 3.36, 35.17], [-2.73, 7.5, 35.01], [-6.97, 11.02, 34.96], [-4.68, 9.57, 34.5], [-3.16, 4.94, 34.46], [-3.01, 9.08, 34.29], [-1.14, 5.94, 34.28], [0.23, 7.66, 34.05], [-6.9, 8.96, 33.95], [-8.76, 7.5, 33.76], [-5.47, 7.25, 33.17], [-2.38, 9.11, 32.68], [-1.05, 6.14, 32.09], [-4.12, 2.93, 31.89], [-7.73, 9.19, 31.79], [-8.92, 7.33, 31.56], [-5.31, 6.64, 31.55], [-5.34, 10.53, 31.37], [-4.33, 5.19, 31.32], [-2.16, 3.55, 30.88], [-6.88, 6.4, 30.81], [-6.95, 10.32, 30.71], [-3.29, 9.58, 30.66], [-4.47, 7.73, 30.49], [-2.33, 5.83, 30.38], [-1.51, 8.09, 30.08], [-9.96, 7.71, 29.59], [-6.86, 9.72, 29.11], [-3.48, 9.31, 28.47], [-5.5, 7.91, 28.41], [-2.88, 6.46, 28.3], [-1.54, 8.22, 27.93], [-9.32, 7.86, 27.98], [-3.39, 3.81, 27.43], [-7.62, 7.38, 27.86], [-5.46, 5.69, 27.55], [0.07, 6.62, 27.21], [-3.76, 5.5, 27.13], [-7.49, 10.4, 27.08], [-6.03, 12.02, 26.92], [-3.95, 10.75, 26.97], [-5.58, 9.34, 26.87], [-3.44, 6.31, 25.63]], "relaxed_positions_A": [[-9.61, 13.21, 7.43], [-11.53, 12.07, 6.83], [-11.53, 10.87, 8.88], [-13.45, 9.51, 8.96], [-9.61, 13.57, 10.89], [-11.53, 12.2, 10.85], [-11.53, 10.87, 12.79], [-13.45, 9.51, 12.79], [-9.61, 13.59, 14.71], [-11.53, 12.23, 14.71], [-11.53, 10.87, 16.63], [-9.61, 14.94, 16.63], [-9.61, 13.59, 18.55], [-11.53, 12.23, 18.55], [-11.55, 10.87, 20.5], [-9.62, 14.92, 20.54], [-9.68, 13.55, 22.51], [-11.58, 12.18, 22.46], [-11.52, 10.84, 24.42], [-9.58, 14.8, 24.55], [-5.77, 7.77, 7.43], [-7.69, 6.64, 6.83], [-7.69, 5.44, 8.88], [-5.77, 9.51, 8.96], [-5.76, 8.14, 10.89], [-7.69, 6.77, 10.85], [-7.69, 5.43, 12.79], [-5.76, 9.51, 12.79], [-5.76, 8.15, 14.71], [-7.69, 6.79, 14.71], [-7.69, 5.43, 16.63], [-5.76, 9.51, 16.63], [-5.76, 8.15, 18.55], [-7.69, 6.79, 18.55], [-3.84, 10.84, 20.42], [-5.77, 9.52, 20.42], [-5.74, 8.11, 22.28], [-7.71, 6.85, 22.29], [-3.88, 10.49, 23.69], [-5.79, 9.35, 24.26], [-9.61, 7.77, 7.43], [-7.69, 12.07, 6.83], [-7.69, 10.87, 8.88], [-9.61, 9.51, 8.96], [-9.61, 8.14, 10.89], [-7.69, 12.2, 10.85], [-7.69, 10.87, 12.79], [-9.61, 9.51, 12.79], [-9.61, 8.15, 14.71], [-7.69, 12.23, 14.71], [-7.69, 10.87, 16.63], [-9.61, 9.51, 16.63], [-9.61, 8.15, 18.55], [-7.69, 12.23, 18.55], [-7.69, 10.89, 20.44], [-9.61, 9.53, 20.48], [-9.6, 8.27, 22.47], [-7.68, 12.35, 22.33], [-7.67, 10.54, 23.69], [-9.54, 9.48, 24.5], [-1.93, 7.77, 7.43], [-3.85, 6.64, 6.83], [-3.84, 5.44, 8.88], [-5.77, 4.08, 8.96], [-1.92, 8.14, 10.89], [-3.84, 6.77, 10.85], [-3.84, 5.43, 12.79], [-1.92, 9.51, 12.79], [-1.92, 8.15, 14.71], [-3.84, 6.79, 14.71], [-3.84, 5.43, 16.63], [-1.92, 9.51, 16.63], [-1.92, 8.15, 18.55], [-3.84, 6.79, 18.55], [-3.82, 5.39, 20.45], [-1.92, 9.48, 20.52], [-1.96, 8.15, 22.52], [-3.84, 6.76, 22.34], [-3.84, 5.29, 24.15], [-1.99, 9.46, 24.56], [-13.46, 13.21, 7.43], [-0.01, 1.2, 6.83], [-0.0, 0.0, 8.88], [1.92, 4.08, 8.96], [-13.45, 13.57, 10.89], [-0.0, 1.34, 10.85], [0.0, 0.0, 12.79], [1.92, 4.08, 12.79], [1.92, 2.72, 14.71], [0.0, 1.36, 14.71], [0.0, 0.0, 16.63], [1.92, 4.08, 16.63], [1.92, 2.72, 18.55], [0.0, 1.36, 18.55], [-15.35, 10.88, 20.53], [1.93, 4.09, 20.48], [-13.42, 13.64, 22.43], [0.09, 1.32, 22.52], [-15.31, 10.9, 24.59], [1.97, 4.12, 24.37], [-1.93, 2.34, 7.43], [-0.01, 6.64, 6.83], [-0.0, 5.44, 8.88], [-1.92, 4.08, 8.96], [-1.92, 2.7, 10.89], [-0.0, 6.77, 10.85], [0.0, 5.43, 12.79], [-1.92, 4.08, 12.79], [-1.92, 2.72, 14.71], [0.0, 6.79, 14.71], [0.0, 5.43, 16.63], [-1.92, 4.08, 16.63], [-1.92, 2.72, 18.55], [0.0, 6.79, 18.55], [-0.02, 5.42, 20.47], [-1.91, 4.02, 20.49], [-1.87, 2.61, 22.41], [-0.04, 6.78, 22.42], [-0.08, 5.06, 23.99], [-1.98, 3.83, 24.37], [-12.74, 10.77, 43.57], [-0.37, 2.73, 42.88], [1.75, 6.86, 42.52], [3.62, 5.49, 42.57], [-13.91, 12.28, 42.37], [-11.96, 9.73, 42.45], [-11.97, 13.5, 42.01], [-10.16, 9.81, 42.54], [1.44, 4.93, 41.44], [-12.25, 10.72, 40.96], [-12.28, 15.13, 41.44], [-10.27, 12.03, 41.41], [-8.52, 13.51, 41.98], [-0.66, 4.21, 41.34], [-8.2, 10.97, 40.93], [0.84, 2.49, 40.44], [-11.45, 15.35, 39.92], [-10.03, 12.55, 39.36], [-13.14, 9.39, 39.18], [-7.1, 12.87, 39.1], [-8.28, 11.0, 38.72], [1.04, 2.12, 38.77], [1.04, 6.08, 38.48], [-13.41, 11.54, 38.38], [-11.15, 9.97, 38.16], [-0.55, 1.9, 38.1], [-10.19, 8.51, 37.91], [3.03, 5.1, 37.9], [1.84, 3.24, 37.67], [-11.37, 12.22, 37.57], [-10.6, 14.45, 37.38], [-9.27, 11.48, 36.79], [-0.42, 5.19, 36.29], [2.86, 4.94, 35.71], [1.01, 3.47, 35.52], [-11.89, 12.93, 35.42], [-10.51, 14.65, 35.19], [-8.64, 11.51, 35.17], [-12.33, 10.22, 35.01], [-1.2, 2.87, 34.96], [-14.29, 12.29, 34.5], [-8.92, 13.09, 34.46], [-12.62, 11.79, 34.29], [-10.75, 8.65, 34.28], [-9.37, 10.37, 34.05], [-1.13, 0.81, 33.95], [0.85, 4.78, 33.76], [-11.23, 15.4, 33.18], [-11.98, 11.82, 32.68], [-10.66, 8.86, 32.09], [-9.89, 11.08, 31.89], [1.88, 6.47, 31.79], [0.69, 4.61, 31.57], [-11.07, 14.79, 31.56], [0.43, 2.38, 31.38], [-10.05, 13.38, 31.33], [-7.96, 11.74, 30.94], [-12.66, 14.53, 30.88], [-1.16, 2.11, 30.66], [-12.94, 12.3, 30.65], [-14.12, 10.42, 30.41], [-11.94, 8.63, 30.3], [-11.2, 10.83, 30.09], [-0.24, 5.14, 29.59], [-1.05, 1.54, 29.02], [-13.24, 12.11, 28.47], [-15.02, 10.65, 28.3], [-12.46, 9.29, 27.96], [-11.12, 11.12, 27.83], [0.39, 5.06, 27.97], [-9.11, 12.09, 27.04], [2.09, 4.68, 27.79], [-11.14, 13.98, 27.44], [-9.5, 9.54, 27.61], [-9.51, 13.77, 26.74], [-1.77, 2.25, 26.95], [-0.16, 3.64, 27.12], [-13.38, 13.43, 26.76], [0.12, 0.99, 26.22], [-11.97, 11.83, 25.9], [-3.14, 8.05, 43.57], [-6.14, 10.89, 42.88], [-7.85, 9.58, 42.52], [-5.99, 8.2, 42.57], [-4.3, 9.56, 42.37], [-2.36, 7.02, 42.45], [-6.21, 5.35, 42.01], [-0.56, 7.09, 42.54], [-8.17, 7.65, 41.44], [-2.64, 8.01, 40.96], [-6.51, 6.98, 41.44], [-4.51, 3.88, 41.41], [-2.76, 5.36, 41.98], [-6.42, 12.37, 41.34], [-2.44, 2.82, 40.93], [-4.92, 10.64, 40.44], [-5.69, 7.2, 39.92], [-4.27, 4.4, 39.36], [-3.54, 6.67, 39.18], [-1.34, 4.72, 39.1], [-2.52, 2.85, 38.72], [-4.73, 10.27, 38.77], [-8.57, 8.8, 38.48], [-3.8, 8.82, 38.38], [-1.54, 7.25, 38.16], [-6.32, 10.05, 38.1], [-0.58, 5.79, 37.91], [-6.58, 7.82, 37.9], [-7.77, 5.96, 37.67], [-5.6, 4.07, 37.57], [-4.84, 6.3, 37.38], [-3.51, 3.33, 36.79], [-10.03, 7.9, 36.29], [-6.74, 7.65, 35.71], [-8.6, 6.19, 35.52], [-6.12, 4.78, 35.42], [-4.74, 6.5, 35.19], [-2.88, 3.36, 35.17], [-2.73, 7.5, 35.01], [-6.97, 11.02, 34.96], [-4.68, 9.57, 34.5], [-3.16, 4.93, 34.46], [-3.01, 9.08, 34.29], [-1.14, 5.94, 34.28], [0.23, 7.66, 34.05], [-6.9, 8.96, 33.95], [-8.76, 7.5, 33.76], [-5.47, 7.25, 33.18], [-2.38, 9.11, 32.68], [-1.05, 6.14, 32.09], [-4.13, 2.93, 31.89], [-7.73, 9.19, 31.79], [-8.92, 7.33, 31.57], [-5.31, 6.64, 31.56], [-5.34, 10.53, 31.38], [-4.32, 5.2, 31.34], [-2.17, 3.55, 30.89], [-6.88, 6.39, 30.83], [-6.94, 10.32, 30.72], [-3.3, 9.58, 30.66], [-4.48, 7.74, 30.49], [-2.33, 5.82, 30.37], [-1.52, 8.09, 30.09], [-9.97, 7.7, 29.6], [-6.85, 9.72, 29.11], [-3.48, 9.31, 28.48], [-5.49, 7.91, 28.41], [-2.89, 6.47, 28.3], [-1.53, 8.22, 27.94], [-9.32, 7.86, 28.0], [-3.39, 3.82, 27.43], [-7.62, 7.37, 27.9], [-5.46, 5.7, 27.56], [0.06, 6.62, 27.21], [-3.76, 5.51, 27.13], [-7.49, 10.41, 27.1], [-6.03, 12.02, 26.93], [-3.95, 10.76, 26.97], [-5.58, 9.35, 26.87], [-3.44, 6.32, 25.64]], "largest_force_eV_per_A": 0.045}, "notes_on_the_results": {"warnings": ["The joined cell has rearranged, moving an atom of O in Y₂GeO₅ by 3.7 Å, and another search could end elsewhere.", "The crystals have begun to react or mix, and the values include that. These atoms have lost at least half of their shortest bonds to their own crystal, and are bonded to the other: 1 O of Y₂GeO₅ (from Ge to Ga)."]}, "run_times": ["structure search with the learned potential PET-MAD and D3 (280 atoms): 908 s on 16 vCPUs (AMD EPYC).", "r²SCAN+rVV10 potentials and edges of a bulk crystal in our DFT code, 2 runs (2 to 32 atoms): 3 to 24 s each on 16 vCPUs (AMD EPYC, Intel Xeon).", "HSE06 band edges of a bulk crystal in our DFT code (2 atoms): 8 s on 16 vCPUs (Intel Xeon).", "HSE06 band edges of a bulk crystal in our DFT code (32 atoms): 8 s on 60 vCPUs (AMD EPYC).", "r²SCAN+rVV10 relaxation of a slab in our DFT code (280 atoms): 427 s on 60 vCPUs (Intel Xeon).", "r²SCAN+rVV10 single point of a slab in our DFT code (280 atoms): 229 s on 60 vCPUs (Intel Xeon).", "r²SCAN+rVV10 relaxation of a slab in our DFT code, 2 runs (120 to 160 atoms): 89 to 241 s each on 16 vCPUs (Intel Xeon).", "r²SCAN+rVV10 single point of a slab in our DFT code, 2 runs (120 to 160 atoms): 150 to 292 s each on 16 vCPUs (Intel Xeon)."]}